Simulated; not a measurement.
{"series": "Adsorption of SiMe3Cl on hydroxylated Al₂O₃", "what_changes": "its form and face", "about": "These values are gathered from the members' own records, and the series may have further members that aren't given here. A pair of members is compared in the methods that have both. The methods disagree on it if two put it in opposite orders, each by more than any stated margin, and it's otherwise too close to tell if one is within that margin. Signs are counted likewise. A percentage is null where the mean size is within the margin. Agreement between methods doesn't show that they're right.", "quantities": [{"quantity": "adsorption energy, in eV", "methods_and_checks": ["Plane-wave PAW DFT, with one adsorbate in a periodic slab's cell. A learned potential proposed the poses, r²SCAN+rVV10 relaxed the best, and the other functionals took its lowest structure, which they relaxed again on metals and left as it was elsewhere, so another form may be lower in them. Each value is for the lowest structure found in which the adsorbate stays whole, counted from the clean slab and the free adsorbate, and is negative for binding. A member that reacted in every start, or in effect in its lowest structure, is missing. Reactions weren't searched for and no barrier was calculated, so a member with no remark on a lower product may be only metastable too. Members can also differ in their cell, as each one's coverage shows, and unlike surfaces in their slab's thickness and in how fully they're ended."], "members": [{"member": "hydroxylated α-Al₂O₃(0001), with 15.3 bridging OH per nm²", "note": "0.7 per nm²; hydrogen-bonded; its class is unchecked against measurements", "r²SCAN+rVV10": -0.54, "rev-vdW-DF2": -0.49, "RPBE-D3": -0.59, "HSE06-D3": -0.64, "ωB97M-V": -0.57}, {"member": "hydroxylated α-Al₂O₃(1-102), with 4.1 terminal OH and 4.1 bridging OH per nm²", "note": "0.8 per nm²; Cl partly bonded to the surface's Al at 2.65 Å, hydrogen-bonded; counted from a metastable form of the clean slab; the search also met a lower product of a reaction, at -1.82 eV in r²SCAN+rVV10; its class is unchecked against measurements", "r²SCAN+rVV10": -0.56, "rev-vdW-DF2": -0.41, "RPBE-D3": -0.44, "HSE06-D3": -0.65, "ωB97M-V": -0.62}, {"member": "amorphous Al₂O₃ with 7.2 OH per nm²", "note": "0.9 per nm²; hydrogen-bonded; counted from a metastable form of the clean slab; the search also met a lower product of a reaction, at -1.61 eV in r²SCAN+rVV10; its class is unchecked against measurements", "r²SCAN+rVV10": -0.71, "rev-vdW-DF2": -0.62, "RPBE-D3": -0.68, "HSE06-D3": -0.84, "ωB97M-V": -0.77}], "agreement": {"margin": 0.05, "all methods": {"on_each_member's_sign": {"agree": 3, "disagree": 0}, "on_each_pair's_order": {"agree": 2, "disagree": 0, "too_close_to_tell": 1}}, "rev-vdW-DF2 against r²SCAN+rVV10": {"on_each_member's_sign": {"agree": 3, "disagree": 0}, "on_each_pair's_order": {"agree": 2, "disagree": 0, "too_close_to_tell": 1}, "mean_difference": 0.0967, "mean_absolute_difference_as_percent_of_the_mean_size": 16.0, "mean_absolute_difference_in_changes_between_members_as_percent_of_their_mean_size": 58.8}, "RPBE-D3 against r²SCAN+rVV10": {"on_each_member's_sign": {"agree": 3, "disagree": 0}, "on_each_pair's_order": {"agree": 2, "disagree": 0, "too_close_to_tell": 1}, "mean_difference": 0.0333, "mean_absolute_difference_as_percent_of_the_mean_size": 11.0, "mean_absolute_difference_in_changes_between_members_as_percent_of_their_mean_size": 100.0}, "HSE06-D3 against r²SCAN+rVV10": {"on_each_member's_sign": {"agree": 3, "disagree": 0}, "on_each_pair's_order": {"agree": 2, "disagree": 0, "too_close_to_tell": 1}, "mean_difference": -0.107, "mean_absolute_difference_as_percent_of_the_mean_size": 17.7, "mean_absolute_difference_in_changes_between_members_as_percent_of_their_mean_size": 23.5}, "ωB97M-V against r²SCAN+rVV10": {"on_each_member's_sign": {"agree": 3, "disagree": 0}, "on_each_pair's_order": {"agree": 2, "disagree": 0, "too_close_to_tell": 1}, "mean_difference": -0.05, "mean_absolute_difference_as_percent_of_the_mean_size": 8.3, "mean_absolute_difference_in_changes_between_members_as_percent_of_their_mean_size": 17.6}}}]}